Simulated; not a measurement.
{"material": "C2/c Ta₆S(001) on P4₂/mnm MgF₂(101)", "family": "metals on semiconductors and insulators", "design": {"substrate": "MgF2", "film": "Ta6S", "fit": 1}, "method": "One abrupt interface between two stoichiometric slabs in vacuum, at 0 K, with the film strained to the substrate. Indices are on the axes of each space group's standard setting. Each crystal was relaxed beforehand in r²SCAN+rVV10 in VASP. The learned potential PET-MAD ranked its faces and endings, and with D3 chose the arrangement, and but for magnetic metals and some other magnets set the film's thinning and inner displacements and each slab's far face, which DFT holds as they are. r²SCAN+rVV10 in our DFT code (PAW, 480 eV, dipole correction) relaxed up to 6 Å on each side of the interface, and the same atoms of each slab alone, for up to three pairs of endings. The values are those of the pair with the highest work of separation less the cost of its two cuts, which is the potential's less what the bare slabs gain in DFT. Band edges are those of the unstrained bulk crystals in HSE06, plus any spin–orbit shift from r²SCAN in VASP, lined up by the atoms' potentials in each slab's middle, and followed to the interface along any field there.", "check_against_measurements": {"summary": "The barriers were compared with published measurements on 249 pairs, whatever face was measured and with a pair's two barriers related by its measured gap, and were 0.45 eV off for electrons and 0.53 for holes (root mean square), with the largest misses on wide gaps. Their differences between two substrates under one metal beat predicting none, though for electrons only narrowly without the gaps of over 5 eV, but those between two metals on one substrate didn't: they were 0.44 eV off against 0.38, though 70% of those measured at 0.2 eV or more had the right sign. The works were compared with those of 62 pairs, mostly from liquid drops on ceramics or glass and then raised by 28% (the median by which the solid metals' calculated surface energies exceed their liquids' measured surface tensions), and were 0.76 J/m² too high on average, most of all on nitrides, SiC and diamond, and their differences were worse than predicting none (1.04 against 0.54 J/m²). The dipole is unchecked. Where two metals' barriers were calculated to differ by 0.65 eV or more, the measured difference was typically a third of that, so a ranking of metals is the calculation's, and may not hold in real contacts. The 25 electron barriers that were calculated at 0.6 eV or less, with 1.5 eV or more for holes, were 0.5 eV too low on average. About a fifth of the library was added after this comparison: most of its magnets, ordered alloys and semimetals, every crystal of over 24 atoms, and those with Pr, Nd or a noble gas. Eleven electron barriers with those metals, seven of them Cr's, were then 0.77 eV off, or 0.43 without Cr on BN, which was 2.2 eV too low. Three more were stopped unfinished.", "properties": {"electron barrier": {"bar": "missed, with an error in a change of substrate of 0.63 eV, against a bar of 0.40 and 1.31 for predicting no change", "least_change_taken_as_resolved": "0.65 eV"}, "hole barrier": {"bar": "missed, with an error in a change of substrate of 0.80 eV, against a bar of 0.40 and 1.71 for predicting no change", "least_change_taken_as_resolved": "0.8 eV"}}, "failed": {"a barrier's change between two metals on one substrate": "an error of 0.44 eV, against a bar of 0.40 and 0.38 for predicting no change", "work of separation": "an error in a change of 1.04 J/m², against a bar of 0.45 and 0.54 for predicting no change"}}, "known_limit": "Against measurements of liquid metals on crystals with a gap, this method's works of separation did worse than predicting no change. They are those of ideal, clean faces, and can be many times the measured ones, above all on diamond, SiC and nitrides.", "warnings": ["Only those faces of Ta₆S that have small cells were tried, so it may have one of lower energy.", "Nothing tests how far the two crystals would react in time, or whether this interface could be grown. Other faces, endings or oxygen contents can give very different values."], "substrate": {"formula": "MgF2", "space_group": "P4_2/mnm", "lattice_lengths_A": [4.586, 4.586, 3.027], "face": "(101)", "cells_in_the_ending": 1, "outer_planes_before_relaxing": "F₂, Mg₂ at 0.8 Å, F₂ at 1.5 Å, F₂ at 2.5 Å", "on_the_relaxed_bare_face": "each element's outermost atom lies at a depth of 0.0 Å for F and 0.8 Å for Mg", "hse06_gap_eV": 9.63, "r2scan_rvv10_gap_without_spin_orbit_coupling_eV": 8.14, "spin_orbit_coupling_included": false, "bare_ionisation_energy_eV": 10.64, "bare_electron_affinity_eV": 1.01}, "film": {"formula": "Ta6S", "space_group": "C2/c", "lattice_lengths_A": [14.161, 5.256, 14.791], "face": "(001)", "cells_in_the_ending": 1, "outer_planes_before_relaxing": "Ta, Ta₂ at 1.0 Å, Ta₂ at 1.9 Å, Ta₂ at 2.8 Å (the cut goes through a plane of Ta₂, and leaves it partly filled, with Ta)", "on_the_relaxed_bare_face": "each element's outermost atom lies at a depth of 0.0 Å for Ta and 4.3 Å for S", "note": "The lattice lengths are the unstrained crystal's, and the bare levels the strained film's.", "bare_work_function_eV": 3.71}, "fit": "2 cells of Ta₆S(001) on 3 of MgF₂(101), with [010] along [10-1], in 75.6 Å² and 200 atoms; the film is strained by +4.5% and −2.8% in the plane and −0.5% along its normal", "values": {"electron_barrier_eV": 2.37, "hole_barrier_eV": 7.26, "work_of_separation_J_per_m2": 0.92, "shortest_distance_across_A": 2.07, "interface_dipole_eV": 0.33}, "standard_errors": {}, "definitions": {"electron_barrier_eV": "The substrate's conduction edge less the Fermi level.", "hole_barrier_eV": "The Fermi level less the substrate's valence edge.", "work_of_separation_J_per_m2": "The energy to part the interface into two relaxed slabs, with the film still strained.", "shortest_distance_across_A": "The shortest distance between an atom of the substrate and one of the film.", "interface_dipole_eV": "How far joining raises the film's levels against the substrate's, from where a common vacuum level puts them."}, "search": ["the learned potential PET-MAD, with D3's dispersion, relaxed 32 placings of 2 pairs of endings, and has a work of separation of 1.03 J/m² for this one", "MgF₂ ends, before relaxing and in one cell of its face, in F₂, Mg₂ at 0.8 Å, F₂ at 1.5 Å, F₂ at 2.5 Å", "Ta₆S ends, before relaxing and in one cell of its face, in Ta, Ta₂ at 1.0 Å, Ta₂ at 1.9 Å, Ta₂ at 2.8 Å (the cut goes through a plane of Ta₂, and leaves it partly filled, with Ta)"], "other_endings": ["in the same DFT with Ta₆S ending in Ta, TaS at 0.6 Å, TaS at 1.8 Å, Ta₂ at 2.5 Å (the cut goes through a plane of Ta₂, and leaves it partly filled, with Ta), which ranks 0.32 J/m² behind: electron barrier 2.37 eV, hole barrier 7.26 eV, dipole +0.44 eV and work of separation 0.51 J/m², with a bare work function of 3.82 eV for Ta₆S and Ta–F nearest across (its joined cell's furthest atom, of S, moved 1.39 Å; less sure, for a rearranged joined cell, a rearranged bare slab and the start of a reaction or of mixing)"], "bonding": "shortest distance across 2.07 Å (Ta–F, the film's atom first); contacts within 1.17 times their covalent radii and 0.7 Å of both atoms' shortest: Ta–F 7.9 per nm² at 2.07–2.60 Å", "structure": {"cell_A": [[0.0, 5.495, 0.0], [-13.759, 0.0, 0.0], [0.0, 0.0, 46.08]], "symbols": "F F Mg Mg F F F F Mg Mg F F F F Mg Mg F F F F Mg Mg F F F F Mg Mg F F F F Mg Mg F F F F Mg Mg F F F F Mg Mg F F F F Mg Mg F F F F Mg Mg F F F F Mg Mg F F F F Mg Mg F F F F Mg Mg F F F F Mg Mg F F F F Mg Mg F F F F Mg Mg F F F F Mg Mg F F F F Mg Mg F F F F Mg Mg F F F F Mg Mg F F F F Mg Mg F F F F Mg Mg F F F F Mg Mg F F F F Mg Mg F F Ta Ta S S Ta Ta Ta Ta Ta Ta Ta Ta Ta Ta Ta Ta S S Ta Ta Ta Ta Ta Ta Ta Ta Ta Ta Ta Ta S S Ta Ta Ta Ta Ta Ta Ta Ta Ta Ta Ta Ta S S Ta Ta Ta Ta Ta Ta Ta Ta Ta Ta", "substrate_atoms": 144, "positions_from_the_learned_potential_A": [[-7.79, 5.0, 6.59], [-8.26, 2.26, 6.59], [-9.04, 0.72, 7.38], [-7.01, 3.47, 7.37], [-5.99, 1.84, 8.04], [-5.48, 4.58, 8.04], [-7.78, 3.35, 9.17], [-8.27, 0.6, 9.17], [-9.19, 4.5, 9.88], [-6.86, 1.75, 9.88], [-5.98, 0.16, 10.64], [-5.48, 2.9, 10.64], [-7.78, 1.68, 11.65], [-8.27, 4.43, 11.65], [-9.17, 2.84, 12.42], [-6.88, 0.09, 12.42], [-5.97, 4.0, 13.18], [-5.49, 1.25, 13.18], [-7.78, 0.01, 14.18], [-8.27, 2.76, 14.18], [-9.17, 1.17, 14.94], [-6.88, 3.92, 14.94], [-5.97, 2.33, 15.71], [-5.49, 5.08, 15.71], [-7.78, 3.84, 16.7], [-8.27, 1.1, 16.7], [-9.17, 5.0, 17.47], [-6.88, 2.25, 17.47], [-5.97, 0.66, 18.23], [-5.49, 3.41, 18.23], [-7.78, 2.18, 19.23], [-8.27, 4.92, 19.23], [-9.17, 3.33, 19.99], [-6.88, 0.59, 19.99], [-5.96, 4.49, 20.77], [-5.48, 1.74, 20.77], [-7.75, 0.53, 21.79], [-8.3, 3.28, 21.8], [-9.2, 1.66, 22.5], [-6.86, 4.4, 22.5], [-6.0, 2.77, 23.27], [-5.49, 0.06, 23.34], [-7.63, 4.32, 24.36], [-8.31, 1.62, 24.28], [-9.08, 5.41, 24.96], [-6.84, 2.67, 25.04], [-6.4, 0.99, 25.91], [-5.27, 3.72, 25.69], [-3.21, 5.0, 6.59], [-3.68, 2.26, 6.59], [-4.46, 0.72, 7.38], [-2.42, 3.47, 7.37], [-1.4, 1.84, 8.04], [-0.9, 4.58, 8.04], [-3.2, 3.35, 9.17], [-3.68, 0.6, 9.17], [-4.61, 4.5, 9.88], [-2.27, 1.75, 9.88], [-1.4, 0.16, 10.64], [-0.9, 2.9, 10.64], [-3.2, 1.68, 11.65], [-3.68, 4.43, 11.65], [-4.59, 2.84, 12.42], [-2.29, 0.09, 12.42], [-1.39, 4.0, 13.18], [-0.9, 1.25, 13.18], [-3.2, 0.01, 14.18], [-3.68, 2.76, 14.18], [-4.59, 1.17, 14.94], [-2.29, 3.92, 14.94], [-1.39, 2.33, 15.71], [-0.9, 5.08, 15.71], [-3.2, 3.84, 16.7], [-3.68, 1.1, 16.7], [-4.59, 5.0, 17.47], [-2.29, 2.25, 17.47], [-1.39, 0.66, 18.23], [-0.9, 3.41, 18.23], [-3.2, 2.18, 19.23], [-3.68, 4.92, 19.23], [-4.59, 3.33, 19.99], [-2.29, 0.59, 19.99], [-1.38, 4.5, 20.81], [-0.9, 1.73, 20.78], [-3.17, 0.53, 21.81], [-3.71, 3.29, 21.82], [-4.59, 1.65, 22.5], [-2.29, 4.43, 22.57], [-1.43, 2.79, 23.28], [-0.88, 0.06, 23.41], [-3.13, 4.36, 24.46], [-3.77, 1.61, 24.34], [-4.72, 0.08, 25.16], [-2.2, 2.59, 25.02], [-1.57, 0.95, 25.9], [-0.64, 3.74, 25.81], [-12.38, 5.0, 6.59], [-12.85, 2.26, 6.59], [-13.63, 0.72, 7.38], [-11.6, 3.47, 7.37], [-10.57, 1.84, 8.04], [-10.07, 4.58, 8.04], [-12.37, 3.35, 9.17], [-12.86, 0.6, 9.17], [-0.02, 4.5, 9.88], [-11.45, 1.75, 9.88], [-10.57, 0.16, 10.64], [-10.07, 2.9, 10.64], [-12.37, 1.68, 11.65], [-12.85, 4.43, 11.65], [0.0, 2.84, 12.42], [-11.47, 0.09, 12.42], [-10.56, 4.0, 13.18], [-10.08, 1.25, 13.18], [-12.37, 0.01, 14.18], [-12.85, 2.76, 14.18], [0.0, 1.17, 14.94], [-11.47, 3.92, 14.94], [-10.56, 2.33, 15.71], [-10.08, 5.08, 15.71], [-12.37, 3.84, 16.7], [-12.85, 1.1, 16.7], [0.0, 5.0, 17.47], [-11.47, 2.25, 17.47], [-10.56, 0.66, 18.23], [-10.08, 3.41, 18.23], [-12.37, 2.18, 19.23], [-12.85, 4.92, 19.23], [0.0, 3.33, 19.99], [-11.47, 0.59, 19.99], [-10.58, 4.48, 20.75], [-10.08, 1.74, 20.77], [-12.34, 0.53, 21.82], [-12.89, 3.27, 21.82], [-0.02, 1.63, 22.53], [-11.46, 4.4, 22.5], [-10.66, 2.78, 23.3], [-9.96, 5.45, 23.2], [-12.3, 4.5, 24.37], [-13.03, 1.72, 24.45], [-13.72, 0.05, 25.26], [-11.58, 2.84, 25.09], [-10.68, 1.09, 25.37], [-9.92, 3.74, 25.7], [-13.73, 3.54, 39.49], [-12.42, 0.4, 38.69], [-9.05, 5.38, 39.27], [-11.81, 3.15, 38.23], [-8.67, 1.96, 37.85], [-7.26, 4.68, 37.33], [-10.24, 4.74, 37.2], [-13.14, 4.7, 36.3], [-11.15, 1.81, 36.22], [-8.76, 3.32, 35.31], [-8.67, 0.56, 35.27], [-13.15, 1.79, 34.43], [-11.12, 4.76, 34.3], [-7.16, 1.99, 33.42], [-10.22, 1.91, 33.29], [-8.54, 4.66, 32.66], [-12.28, 3.23, 32.65], [-8.62, 2.44, 31.52], [-12.4, 0.99, 31.43], [-10.72, 3.72, 30.84], [-13.73, 3.7, 30.7], [-9.79, 0.83, 30.05], [-7.76, 3.79, 29.66], [-12.22, 5.17, 28.78], [-12.16, 2.4, 28.78], [-9.82, 4.04, 27.91], [-7.67, 0.71, 27.98], [-10.22, 1.19, 27.38], [-6.85, 0.79, 39.49], [-5.54, 3.15, 38.69], [-2.17, 2.63, 39.27], [-4.93, 0.41, 38.23], [-1.79, 4.7, 37.85], [-0.38, 1.93, 37.33], [-3.36, 2.0, 37.2], [-6.26, 1.95, 36.3], [-4.28, 4.56, 36.22], [-1.88, 0.57, 35.31], [-1.79, 3.31, 35.27], [-6.27, 4.54, 34.43], [-4.24, 2.02, 34.3], [-0.28, 4.74, 33.42], [-3.34, 4.66, 33.29], [-1.66, 1.91, 32.66], [-5.39, 0.49, 32.66], [-1.73, 5.17, 31.53], [-5.5, 3.71, 31.49], [-3.8, 0.97, 30.9], [-6.87, 0.9, 30.74], [-2.9, 3.62, 29.99], [-0.88, 1.09, 29.7], [-5.33, 2.32, 28.93], [-5.19, 5.07, 28.9], [-2.82, 1.08, 27.9], [-0.94, 3.62, 27.91], [-3.72, 3.68, 27.28]], "relaxed_positions_A": [[-7.79, 5.0, 6.59], [-8.26, 2.26, 6.59], [-9.04, 0.72, 7.38], [-7.01, 3.47, 7.37], [-5.99, 1.84, 8.04], [-5.48, 4.58, 8.04], [-7.78, 3.35, 9.17], [-8.27, 0.6, 9.17], [-9.19, 4.5, 9.88], [-6.86, 1.75, 9.88], [-5.98, 0.16, 10.64], [-5.48, 2.9, 10.64], [-7.78, 1.68, 11.65], [-8.27, 4.43, 11.65], [-9.17, 2.84, 12.42], [-6.88, 0.09, 12.42], [-5.97, 4.0, 13.18], [-5.49, 1.25, 13.18], [-7.78, 0.01, 14.18], [-8.27, 2.76, 14.18], [-9.17, 1.17, 14.94], [-6.88, 3.92, 14.94], [-5.97, 2.33, 15.71], [-5.49, 5.08, 15.71], [-7.78, 3.84, 16.7], [-8.27, 1.1, 16.7], [-9.17, 5.0, 17.47], [-6.88, 2.25, 17.47], [-5.97, 0.66, 18.23], [-5.49, 3.41, 18.23], [-7.78, 2.18, 19.23], [-8.27, 4.92, 19.23], [-9.17, 3.33, 19.99], [-6.88, 0.59, 19.99], [-5.98, 4.48, 20.76], [-5.47, 1.73, 20.75], [-7.74, 0.54, 21.78], [-8.3, 3.29, 21.78], [-9.2, 1.68, 22.53], [-6.86, 4.41, 22.53], [-6.01, 2.77, 23.28], [-5.45, 0.05, 23.32], [-7.63, 4.35, 24.36], [-8.29, 1.65, 24.28], [-9.08, 5.44, 24.97], [-6.84, 2.71, 25.11], [-6.32, 1.02, 25.87], [-5.26, 3.76, 25.7], [-3.21, 5.0, 6.59], [-3.68, 2.26, 6.59], [-4.46, 0.72, 7.38], [-2.42, 3.47, 7.37], [-1.4, 1.84, 8.04], [-0.9, 4.58, 8.04], [-3.2, 3.35, 9.17], [-3.68, 0.6, 9.17], [-4.61, 4.5, 9.88], [-2.27, 1.75, 9.88], [-1.4, 0.16, 10.64], [-0.9, 2.9, 10.64], [-3.2, 1.68, 11.65], [-3.68, 4.43, 11.65], [-4.59, 2.84, 12.42], [-2.29, 0.09, 12.42], [-1.39, 4.0, 13.18], [-0.9, 1.25, 13.18], [-3.2, 0.01, 14.18], [-3.68, 2.76, 14.18], [-4.59, 1.17, 14.94], [-2.29, 3.92, 14.94], [-1.39, 2.33, 15.71], [-0.9, 5.08, 15.71], [-3.2, 3.84, 16.7], [-3.68, 1.1, 16.7], [-4.59, 5.0, 17.47], [-2.29, 2.25, 17.47], [-1.39, 0.66, 18.23], [-0.9, 3.41, 18.23], [-3.2, 2.18, 19.23], [-3.68, 4.92, 19.23], [-4.59, 3.33, 19.99], [-2.29, 0.59, 19.99], [-1.4, 4.49, 20.78], [-0.88, 1.72, 20.75], [-3.18, 0.54, 21.78], [-3.72, 3.29, 21.79], [-4.6, 1.66, 22.52], [-2.31, 4.44, 22.58], [-1.44, 2.79, 23.23], [-0.88, 0.06, 23.35], [-3.12, 4.36, 24.44], [-3.74, 1.62, 24.3], [-4.69, 0.1, 25.16], [-2.19, 2.6, 24.99], [-1.56, 0.98, 25.86], [-0.75, 3.76, 25.76], [-12.38, 5.0, 6.59], [-12.85, 2.26, 6.59], [-13.63, 0.72, 7.38], [-11.6, 3.47, 7.37], [-10.57, 1.84, 8.04], [-10.07, 4.58, 8.04], [-12.37, 3.35, 9.17], [-12.86, 0.6, 9.17], [-0.02, 4.5, 9.88], [-11.45, 1.75, 9.88], [-10.57, 0.16, 10.64], [-10.07, 2.9, 10.64], [-12.37, 1.68, 11.65], [-12.85, 4.43, 11.65], [0.0, 2.84, 12.42], [-11.47, 0.09, 12.42], [-10.56, 4.0, 13.18], [-10.08, 1.25, 13.18], [-12.37, 0.01, 14.18], [-12.85, 2.76, 14.18], [0.0, 1.17, 14.94], [-11.47, 3.92, 14.94], [-10.56, 2.33, 15.71], [-10.08, 5.08, 15.71], [-12.37, 3.84, 16.7], [-12.85, 1.1, 16.7], [0.0, 5.0, 17.47], [-11.47, 2.25, 17.47], [-10.56, 0.66, 18.23], [-10.08, 3.41, 18.23], [-12.37, 2.18, 19.23], [-12.85, 4.92, 19.23], [0.0, 3.33, 19.99], [-11.47, 0.59, 19.99], [-10.59, 4.47, 20.74], [-10.06, 1.73, 20.75], [-12.33, 0.53, 21.8], [-12.89, 3.28, 21.78], [0.0, 1.65, 22.54], [-11.46, 4.4, 22.53], [-10.68, 2.77, 23.28], [-9.94, 5.46, 23.19], [-12.32, 4.48, 24.35], [-13.03, 1.7, 24.41], [-13.77, 0.02, 25.2], [-11.6, 2.84, 25.14], [-10.65, 1.11, 25.37], [-9.92, 3.77, 25.66], [-13.69, 3.48, 39.54], [-12.38, 0.34, 38.74], [-9.01, 5.33, 39.31], [-11.77, 3.1, 38.27], [-8.62, 1.9, 37.89], [-7.22, 4.62, 37.38], [-10.19, 4.69, 37.24], [-13.1, 4.64, 36.35], [-11.11, 1.76, 36.27], [-8.72, 3.26, 35.35], [-8.63, 0.5, 35.31], [-13.1, 1.73, 34.48], [-11.08, 4.71, 34.34], [-7.12, 1.93, 33.47], [-10.18, 1.85, 33.34], [-8.49, 4.6, 32.71], [-12.24, 3.18, 32.68], [-8.58, 2.39, 31.54], [-12.4, 0.95, 31.5], [-10.67, 3.65, 30.86], [-13.71, 3.66, 30.73], [-9.79, 0.77, 30.1], [-7.8, 3.71, 29.64], [-12.27, 5.14, 28.83], [-12.19, 2.37, 28.77], [-9.84, 4.07, 27.9], [-7.68, 0.66, 28.06], [-10.25, 1.18, 27.4], [-6.81, 0.74, 39.54], [-5.5, 3.09, 38.74], [-2.13, 2.58, 39.31], [-4.89, 0.35, 38.27], [-1.74, 4.65, 37.89], [-0.34, 1.87, 37.38], [-3.31, 1.94, 37.24], [-6.22, 1.9, 36.35], [-4.23, 4.5, 36.27], [-1.84, 0.51, 35.35], [-1.75, 3.25, 35.31], [-6.22, 4.48, 34.48], [-4.2, 1.96, 34.34], [-0.24, 4.68, 33.47], [-3.3, 4.6, 33.34], [-1.61, 1.86, 32.71], [-5.35, 0.43, 32.69], [-1.71, 5.12, 31.56], [-5.5, 3.66, 31.51], [-3.77, 0.9, 30.91], [-6.87, 0.83, 30.75], [-2.87, 3.57, 30.01], [-0.91, 1.08, 29.75], [-5.32, 2.27, 28.95], [-5.18, 5.01, 28.89], [-2.79, 1.12, 27.93], [-0.94, 3.47, 27.95], [-3.69, 3.66, 27.27]], "largest_force_eV_per_A": 0.023}, "run_times": ["structure search with the learned potential PET-MAD and D3 (200 atoms): 491 s on 16 vCPUs (AMD EPYC).", "r²SCAN+rVV10 potentials and edges of a bulk crystal in our DFT code (6 atoms): 3 s on 16 vCPUs (AMD EPYC).", "HSE06 band edges of a bulk crystal in our DFT code (6 atoms): 5 s on 16 vCPUs (Intel Xeon).", "r²SCAN+rVV10 relaxation of a slab in our DFT code, 5 runs (56 to 200 atoms): 127 to 2,107 s each on 16 vCPUs (Intel Xeon).", "r²SCAN+rVV10 single point of a slab in our DFT code, 5 runs (56 to 200 atoms): 40 to 551 s each on 16 vCPUs (AMD EPYC, Intel Xeon)."]}